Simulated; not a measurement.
{"formula": "RhSb2O6", "space_group": "P4_2/mnm", "property": "orbital make-up of the electronic states", "method": {"name": "r²SCAN, with Löwdin's projections of the states", "program": "our DFT code", "known_error": "In our tests on 61 crystals, our DFT code and VASP agreed within 0.05 eV on a centre and 1 point on a share nine times in ten, but another choice of orbitals often changes a share by 10 to 60% of itself, and typically moves a centre by 0.1 eV, or by 0.3 for an early metal's d and 0.7 for a metal's p."}, "notes": ["Our DFT code projects the states on free atoms' orbitals, made orthogonal by Löwdin's method, and our own script averages over energy, so counts and shares are approximate.", "A shell's centre is the mean energy of the middle 80% of its filled states, over all its element's atoms, and its marks are the means around their 10% and 90% points. Its count includes its share of the bonds, so a formally empty shell has one too.", "What a shell has below the lowest energy that is counted, as in the 2s bands of N, O and F, is left out, so its count can be short.", "Energies are from the Fermi level, and states are counted down to −12 eV, or −17 for Sb 5s. A shell may have gaps between its marks, so its centre is a mean and needn't be a level. Weight in a distant band can pull a mark far out, and the centre too.", "Densities of states are of both spins, and are converged to about 5%, except beside narrow peaks and in dips. Those at the Fermi level are averaged over about 0.1 eV, so beside a steep edge they take in its tail.", "The rest of the states lies in shells that aren't named, such as most elements' outer s, or in no orbital, as between the atoms. Most metals' empty p shells aren't projected on, so their neighbours' counts and shares take in part of that weight.", "These states are calculated without spin–orbit coupling, which would split Sb 5p."], "values": {"filled_shells": {"Rh 4d": {"electrons_per_atom": 7.3, "centre_eV": -3.38, "lower_mark_eV": -7.5, "upper_mark_eV": -1.5}, "Sb 5s": {"electrons_per_atom": 1.0, "centre_eV": -9.77, "lower_mark_eV": -12.3, "upper_mark_eV": -0.9}, "Sb 5p": {"electrons_per_atom": 1.1, "centre_eV": -7.7, "lower_mark_eV": -9.2, "upper_mark_eV": -4.8}, "O 2p": {"electrons_per_atom": 4.9, "centre_eV": -5.84, "lower_mark_eV": -8.9, "upper_mark_eV": -3.6}}, "states_at_the_fermi_level_per_eV_per_atom": 0.21, "mean_states_per_eV_per_atom_in_ranges_from_the_fermi_level": {"−1.5 to 0 eV": 0.081, "−0.3 to 0 eV": 0.2, "0 to 0.3 eV": 0.21, "0 to 1.5 eV": 0.31}, "shares_at_the_fermi_level_percent": {"O 2p": 30, "Rh 4d": 28, "Sb 5s": 24, "Sb 5p": 4, "the rest": 14}, "states_at_the_fermi_level_per_eV_per_atom_of_its_element": {"Rh 4d": 0.54, "Sb 5s": 0.23, "Sb 5p": 0.042, "O 2p": 0.096}}, "structure": {"cell": {"a": 4.735, "c": 9.537}, "sites": [["Rh", "2a", 0, 0, 0], ["Sb", "4e", 0, 0, 0.3334], ["O", "4f", 0.3078, 0.3078, 0], ["O", "8j", 0.3068, 0.3068, 0.332]], "relaxed_in": "r²SCAN", "starting_structure": "a guess, made by putting other elements into another crystal's structure, and relaxing or resizing it with learned potentials"}, "ground_state": {"method": "r²SCAN", "program": "our DFT code", "energy_above_hull_meV_per_atom": 85, "magnetic_order": "none"}, "notes_on_the_results": {"notes": ["Within 1.5 eV of the Fermi level the density of states, per eV and atom and averaged over about 0.1 eV, is highest (0.67) at +0.75 eV. It stays above half of that from +0.53 to +0.93 eV. Within 1.5 eV of the Fermi level it is lowest (0.009) at −1.25 eV."]}, "run_times": {"this_property": ["Our DFT code, r²SCAN single point with density of states (18 atoms, 256 k-points, 1,372-point k-mesh for the density of states): 29 s on 16 vCPUs (AMD EPYC)."]}}